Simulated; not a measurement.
{"formula": "Mg2NH", "space_group": "I4_1/amd", "property": "band gap", "method": {"name": "HSE06, without phonons or spin–orbit coupling, but for the values that name the coupling", "program": "dft", "known_error": "In our tests on 150 semiconductors to which it gave 1 to 4 eV, HSE06 missed the measured gap by 0.3 eV on average, and was up to about 1 eV too narrow in ionic ones."}, "notes": ["HSE06's band edges were sought on its k-mesh, at points where the ground state's bands lie at or near their edges, and where its own levels pointed to a narrower gap. So a place that symmetry doesn't fix is usually taken from those bands, and is only rough.", "Coordinates of k are in the reciprocal axes of the conventional cell."], "caution": "The crystal's structure or ground state is in some doubt; see the notes after the results.", "values": {"band_gap_eV": 3.72, "gap_type": "direct", "valence_top_at": "near k = (0.52, 0, 0.01)", "conduction_bottom_at": "near k = (0.52, 0, 0.01)", "least_direct_gap_eV": 3.72, "band_gap_with_spin_orbit_eV": 3.72}, "structure": {"origin_choice": 2, "cell": {"a": 4.16, "c": 9.886}, "sites": [["Mg", "8e", 0, 0.25, 0.0908], ["N", "4a", 0, 0.75, 0.125], ["H", "4b", 0, 0.25, 0.375]], "relaxed_in": "r²SCAN", "starting_structure": "a guess, made by putting other elements into another crystal's structure, and relaxing or resizing it with learned potentials"}, "ground_state": {"method": "r²SCAN", "program": "dft", "energy_above_hull_meV_per_atom": 0, "band_gap_eV": 3.19, "magnetic_order": "none"}, "notes_on_the_results": {"notes": ["Spin–orbit coupling doesn't change the gap in r²SCAN on this structure, and so is taken not to change HSE06's.", "The remaining notes are on the crystal's structure and ground state.", "Learned potentials relaxed some other structures of this formula and put them higher, and DFT didn't calculate them, so one may still be lower."]}, "run_times": {"this_property": ["HSE06 single point with band energies (8 atoms, 75 k-points, bands at 6 k-points): 6 s on 16 vCPUs (AMD EPYC).", "r²SCAN+SOC single point with band energies (8 atoms, 128 k-points, with a search for the band edges over many further k-points): 5 s on 16 vCPUs (AMD EPYC).", "Together these used 2.9 vCPU-minutes.", "Of these, the runs added for a study of the band edges with spin–orbit coupling (methods run: r²SCAN+SOC) used 80 vCPU-seconds.", "A calculation may also rest on runs that weren't added for it."]}}